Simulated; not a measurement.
{"reaction": "Hf(N(CH3)2)4 + HCl → Hf(N(CH3)2)3Cl + HN(CH3)2", "what": "Protolysis in the gas: the Cl of HCl takes the place of N(CH3)2 on Hf, and that leaves with its H.", "about": "One reaction of two uncharged molecules in the gas. The first is a precursor for atomic layer or chemical vapour deposition, a fragment of one or the product of its earlier exchanges, and the other a co-reactant, etchant, by-product or radical that it may meet. Such reactions run where doses overlap, and are only analogues of those on a surface. The reaction was listed by rule, so the same pair may react faster in another way, and its molecules may never have been made. Each is taken as a monomer, though some, such as BH3 and many of Al's, dimerise. Formulas show which atoms are joined, and no multiple bonds.", "method": {"program": "PySCF 2.15.1, in Gaussian basis sets with density fitting. Elements beyond Kr have scalar-relativistic core potentials, and lighter ones no relativity.", "search": "The learned potential OrbMol-v2 searched each molecule's shapes, conformers and spins. It sought the path from random guesses with the bonds half made, and by drawing the free molecules together, and followed each saddle down on both sides. Isomers of one complex are taken to interconvert freely.", "structures": "The lowest few forms of each molecule and the lowest path's saddles were relaxed in ωB97X-D3(BJ), in def2-TZVP with def2-SVP on C and H. So were that path's intermediates, and the reactants' complex and the deepest one where the potential binds them by over 34 kJ/mol, in one whole spin. That functional also gave the harmonic vibrations (by finite differences), the dipoles, the Mayer bond orders and the Hirshfeld charges, whose free atoms are spherical, spin-restricted Hartree–Fock ones.", "energies": "Single points on those structures in def2-TZVPD, with no counterpoise correction. ωB97M-V is the main method, and each molecule has the spin that is lowest in it. Open shells are unrestricted, and so is a singlet saddle, pair's complex or molecule with a partly filled d shell, where ωB97X-D3(BJ) finds that lower. Those states were tested for stability only in that functional, from which the others start. The d⁰ molecules of Cr, Ru and Os were tested too, unless a doubt says otherwise, but are taken as open shells only where all four functionals prefer that by 8 kJ/mol or more, since exact exchange favours it. Other singlet molecules are restricted and untested. r²SCAN has no exact exchange, and usually puts barriers too low. Spin–orbit coupling is left out, but for the levels of free O, OH and halogen atoms, which are from separate first-order PBE0 runs in our DFT code.", "thermal_terms": "Ideal gases at 1 bar, of rigid rotors with unscaled harmonic vibrations, each in one conformer. The entropy of modes under about 100 cm⁻¹ is damped by Grimme's formula. All the methods share these terms.", "rates": "Transition-state theory from the free reactants over each saddle, with Eckart's tunnelling. That is in series with their meeting, as hard spheres 5 Å across, and with the products' parting, by detailed balance with such a meeting (or for a single product, with its falling apart at kT/h). They're forward rates, in the limit of high pressure, with any complex in a steady state. An error of 10 kJ/mol changes one eightfold at 300 °C. The shared entropies' error can be tenfold too, and isn't in the spread."}, "known_errors": ["Against measurements on small molecules, ωB97M-V missed three of our five marks. Its reaction enthalpies are off by 7 kJ/mol on average (8%) in 27 cases with no transition metal, which passed, and by 20 (24%) in 14 with one, which missed. Its 16 rates of abstraction are off threefold on average, which passed. Its 12 other rates are off twentyfold, and their changes between like cases by 106%, which missed. The worst are its only two of transition metals: Ti(NMe2)4 with NH3 is ten million times too slow, for no known reason, and Fe(CO)4 with H2, which changes spin, 20,000 times too fast. Its 20 activation energies are off by 7 kJ/mol (42%), which missed. In that order CCSD(T), which lacks that Ti case, is off by 6%, 16%, elevenfold, eightfold and 21%. Four more cases have no calculated rate. Nearly all the rates are of silanes and germanes, and none is of Mo, W, Ru, Rh or Ir, nor of an exchange between centres, a silylation, an addition to an oxo or a transfer of O.", "In 47 random cases with a rate, most of them small, a separate search from other random starts gave one over ten times higher in 1 (2%), by 300,000 times, and over ten times lower in 2.", "DFT refines only the potential's lowest saddle for a stage, unless that fails. "], "molecules": {"Hf(N(CH3)2)4": {"spin": "singlet", "reacting_bonds": ["Hf–N 2.05 Å, order 1.04"], "charges_e": ["Hf +0.70"], "dipole_D": 0.01, "symmetry_number": 2}, "HCl": {"spin": "singlet", "reacting_bonds": ["H–Cl 1.28 Å, order 0.99"], "dipole_D": 1.26, "symmetry_number": 1}, "Hf(N(CH3)2)3Cl": {"spin": "singlet", "reacting_bonds": ["Hf–Cl 2.41 Å, order 1.01"], "charges_e": ["Hf +0.65"], "dipole_D": 3.08, "symmetry_number": 3}, "HN(CH3)2": {"spin": "singlet", "reacting_bonds": ["H–N 1.01 Å, order 0.98"], "dipole_D": 1.07, "symmetry_number": 1}}, "reaction_enthalpy_at_298_K_kJ_mol": {"ωB97M-V": -115.9, "PW6B95-D3(BJ)": -119.5, "PBE0-D3(BJ)": -117.4, "r²SCAN-D4": -119.6, "range": "3.7 kJ/mol, 3% of their mean size", "signs": "agree"}, "of_which_zero_point_kJ_mol": 17.7, "reaction_entropy_at_298_K_J_mol_K": 16.7, "ωB97M-V_reaction_free_energy_at_1_bar_kJ_mol": {"100 °C": -122.7, "200 °C": -125.1, "300 °C": -127.4, "400 °C": -129.7}, "paths": [{"whole_spin": "singlet", "tries": 76, "path": "The lowest found. A lower one may exist.", "stages": [{"no_barrier": "On the potential the free reactants can fall together into the products' complex with no barrier. ωB97X-D3(BJ) single points at 20 places on that approach, from +7 to -206 kJ/mol over those molecules in their lowest spins, show none over 4 kJ/mol, though one between two of them wouldn't show, and that functional and basis tend to bind more than ωB97M-V does."}], "lowest_complexes_found": [{"what": "the products' complex", "enthalpy_over_the_free_reactants_at_298_K_kJ_mol": {"ωB97M-V": -185.2, "PW6B95-D3(BJ)": -182.4, "PBE0-D3(BJ)": -179.0, "r²SCAN-D4": -180.6, "range": "6.2 kJ/mol, 3% of their mean size", "signs": "agree"}, "entropy_at_298_K_J_mol_K": -158.1, "parting": ["Hf–N 2.50 Å, order 0.29", "H–Cl 3.01 Å, order 0.00"], "forming": ["Hf–Cl 2.44 Å, order 0.94", "H–N 1.02 Å, order 0.94"], "charge_on_the_first_reactants_atoms_e": 0.17}]}], "rates": {"no_saddle": "The methods enter only by the reaction's free energy, so their agreement says nothing of the rate's error.", "°C": [100, 200, 300, 400], "log10_rate_constant_cm3_per_molecule_and_s": {"hard spheres": [-9.4, -9.4, -9.3, -9.3]}, "ωB97M-V_log10_chance_per_collision": [0.0, 0.0, 0.0, 0.0], "ωB97M-V_limited_at_300_°C_by": "the reactants' meeting, so this is only a ceiling, and the need to line up can make the real rate far lower"}, "run_times": ["search over shapes, conformers and spins, with the learned potential OrbMol-v2, 2 runs (29 to 37 atoms): 64 to 169 s each on 16 vCPUs (AMD EPYC, Intel Xeon).", "ωB97X-D3(BJ) relaxations and vibrations, and single points in four functionals, in PySCF, 2 runs (29 to 37 atoms): 2,570 to 4,979 s each on 16 vCPUs (AMD EPYC, Intel Xeon).", "search over shapes, conformers and spins, with the learned potential OrbMol-v2, 2 runs (2 to 10 atoms): 10 to 25 s each on 4 vCPUs (AMD EPYC).", "ωB97X-D3(BJ) relaxations and vibrations, and single points in four functionals, in PySCF, 2 runs (2 to 10 atoms): 8 to 95 s each on 4 vCPUs (AMD EPYC).", "search for a reaction's path, with the learned potential OrbMol-v2 (39 atoms): 3,529 s on 16 vCPUs (AMD EPYC).", "ωB97X-D3(BJ) single points along a path, in PySCF (39 atoms): 701 s on 32 vCPUs (AMD EPYC).", "ωB97X-D3(BJ) relaxation of a complex, its vibrations, and single points in four functionals, in PySCF (39 atoms): 3,653 s on 32 vCPUs (AMD EPYC)."]}